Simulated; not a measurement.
{"series": "On CaF₂(111), one Ca atom takes one py after another", "what_changes": "their number", "about": "These values are gathered from the members' own records, and the series may have further members that aren't given here. A pair of members is compared in the methods that have both. The methods disagree on it if two put it in opposite orders, each by more than any stated margin, and it's otherwise too close to tell if one is within that margin. Signs are counted likewise. A percentage is null where the mean size is within the margin. Agreement between methods doesn't show that they're right.", "quantities": [{"quantity": "the energy of the whole removal from this site, in eV", "methods_and_checks": ["A model of a step in thermal atomic layer etching. Materials and reagents are varied systematically, so this pair needn't be a known or workable etch. Each value is the energy of its equation's right side less the left, so a large positive one is a very unfavourable step. What isn't in square brackets is a gas. Each gas is the one written molecule, though some would condense or form dimers, as those of Al and Ga do strongly. Plane-wave PAW DFT, with no zero-point terms. Learned potentials proposed the structures, r²SCAN+rVV10 converged them, and any other method is a single point on those. RPBE has no dispersion term, so can put a state that dispersion binds, as it does a large adsorbed molecule, far too high. This sort of step hasn't been checked against measurements on surfaces. With two or more ligands on the atom, one search alone can miss a far lower form. "], "members": [{"member": "1", "note": "[surface] + pyridine → [vacancy] + CaF₂(py).", "r²SCAN+rVV10": 5.46, "HSE06-D3(BJ)": 5.34, "rev-vdW-DF2": 4.87, "RPBE": 3.87, "ωB97M-V": 5.54}, {"member": "2", "note": "[surface] + 2 pyridine → [vacancy] + CaF₂(py)₂.", "r²SCAN+rVV10": 4.5, "HSE06-D3(BJ)": 4.42, "rev-vdW-DF2": 4.0, "RPBE": 3.28, "ωB97M-V": 4.59}], "agreement": {"margin": 0.03, "all methods but RPBE": {"on_each_member's_sign": {"agree": 2, "disagree": 0}, "on_each_pair's_order": {"agree": 1, "disagree": 0}}, "all methods": {"on_each_member's_sign": {"agree": 2, "disagree": 0}, "on_each_pair's_order": {"agree": 1, "disagree": 0}}, "HSE06-D3(BJ) against r²SCAN+rVV10": {"on_each_member's_sign": {"agree": 2, "disagree": 0}, "on_each_pair's_order": {"agree": 1, "disagree": 0}, "mean_difference": -0.1, "mean_absolute_difference_as_percent_of_the_mean_size": 2.0, "mean_absolute_difference_in_changes_between_members_as_percent_of_their_mean_size": 4.2}, "rev-vdW-DF2 against r²SCAN+rVV10": {"on_each_member's_sign": {"agree": 2, "disagree": 0}, "on_each_pair's_order": {"agree": 1, "disagree": 0}, "mean_difference": -0.545, "mean_absolute_difference_as_percent_of_the_mean_size": 10.9, "mean_absolute_difference_in_changes_between_members_as_percent_of_their_mean_size": 9.4}, "ωB97M-V against r²SCAN+rVV10": {"on_each_member's_sign": {"agree": 2, "disagree": 0}, "on_each_pair's_order": {"agree": 1, "disagree": 0}, "mean_difference": 0.085, "mean_absolute_difference_as_percent_of_the_mean_size": 1.7, "mean_absolute_difference_in_changes_between_members_as_percent_of_their_mean_size": 1.0}, "RPBE against r²SCAN+rVV10": {"on_each_member's_sign": {"agree": 2, "disagree": 0}, "on_each_pair's_order": {"agree": 1, "disagree": 0}, "mean_difference": -1.41, "mean_absolute_difference_as_percent_of_the_mean_size": 28.2, "mean_absolute_difference_in_changes_between_members_as_percent_of_their_mean_size": 38.5}}}, {"quantity": "the energy of the whole removal from the bulk crystal, in eV", "methods_and_checks": ["A model of a step in thermal atomic layer etching. Materials and reagents are varied systematically, so this pair needn't be a known or workable etch. Each value is the energy of its equation's right side less the left, so a large positive one is a very unfavourable step. What isn't in square brackets is a gas. Each gas is the one written molecule, though some would condense or form dimers, as those of Al and Ga do strongly. Plane-wave PAW DFT, with no zero-point terms. Learned potentials proposed the structures, r²SCAN+rVV10 converged them, and any other method is a single point on those. RPBE has no dispersion term, so can put a state that dispersion binds, as it does a large adsorbed molecule, far too high. This sort of step hasn't been checked against measurements on surfaces. With two or more ligands on the atom, one search alone can miss a far lower form. "], "members": [{"member": "1", "note": "[Ca's share of the crystal] + pyridine → CaF₂(py).", "r²SCAN+rVV10": 3.52, "HSE06-D3(BJ)": 3.45, "rev-vdW-DF2": 3.08, "RPBE": 2.32, "ωB97M-V": 3.48}, {"member": "2", "note": "[Ca's share of the crystal] + 2 pyridine → CaF₂(py)₂.", "r²SCAN+rVV10": 2.57, "HSE06-D3(BJ)": 2.53, "rev-vdW-DF2": 2.2, "RPBE": 1.73, "ωB97M-V": 2.53}], "agreement": {"margin": 0.03, "all methods but RPBE": {"on_each_member's_sign": {"agree": 2, "disagree": 0}, "on_each_pair's_order": {"agree": 1, "disagree": 0}}, "all methods": {"on_each_member's_sign": {"agree": 2, "disagree": 0}, "on_each_pair's_order": {"agree": 1, "disagree": 0}}, "HSE06-D3(BJ) against r²SCAN+rVV10": {"on_each_member's_sign": {"agree": 2, "disagree": 0}, "on_each_pair's_order": {"agree": 1, "disagree": 0}, "mean_difference": -0.055, "mean_absolute_difference_as_percent_of_the_mean_size": 1.8, "mean_absolute_difference_in_changes_between_members_as_percent_of_their_mean_size": 3.2}, "rev-vdW-DF2 against r²SCAN+rVV10": {"on_each_member's_sign": {"agree": 2, "disagree": 0}, "on_each_pair's_order": {"agree": 1, "disagree": 0}, "mean_difference": -0.405, "mean_absolute_difference_as_percent_of_the_mean_size": 13.3, "mean_absolute_difference_in_changes_between_members_as_percent_of_their_mean_size": 7.4}, "ωB97M-V against r²SCAN+rVV10": {"on_each_member's_sign": {"agree": 2, "disagree": 0}, "on_each_pair's_order": {"agree": 1, "disagree": 0}, "mean_difference": -0.04, "mean_absolute_difference_as_percent_of_the_mean_size": 1.3, "mean_absolute_difference_in_changes_between_members_as_percent_of_their_mean_size": 0.0}, "RPBE against r²SCAN+rVV10": {"on_each_member's_sign": {"agree": 2, "disagree": 0}, "on_each_pair's_order": {"agree": 1, "disagree": 0}, "mean_difference": -1.02, "mean_absolute_difference_as_percent_of_the_mean_size": 33.5, "mean_absolute_difference_in_changes_between_members_as_percent_of_their_mean_size": 37.9}}}]}